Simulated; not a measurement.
{"material": "amorphous Si₄₃Al₃₄Sc₁₆Ti₇ oxynitride with 16% N", "family": "silicate, aluminate and oxynitride glasses", "design": {"Al": 34, "Mg": 0, "Sr": 0, "La": 0, "Y": 0, "Sc": 16, "Ta": 0, "Ti": 7, "nitrogen": 16}, "nominal_atomic_percent": {"Si": 16.41, "Al": 12.97, "Sc": 6.11, "Ti": 2.67, "O": 51.94, "N": 9.89}, "method": "One small cell of this glass, which a learned potential quenched from the melt. r²SCAN in the DFT code relaxed the atoms without spin, in a cell whose volume the potential had set, and HSE06 was run on the result. A gap lies between a cell's highest filled and lowest empty levels at Γ, so tail and defect states count. The formation energy is from the elements' crystals and O₂ and N₂ molecules, with no correction. The quench is many orders of magnitude faster than any real melt's, and the glass has no hydrogen or pores, so a deposited film may be denser or lighter. This composition may crystallise, unmix or lose nitrogen when it is really melted.", "check_against_measurements": "None of these values has been checked against measurements.", "atoms_in_the_cell": {"Al": 9, "N": 8, "O": 41, "Sc": 5, "Si": 13, "Ti": 3}, "shows_crystalline_order": false, "formation_energy_ev_per_atom": -2.778, "r2scan_gap_ev": 2.777, "hse06_gap_ev": 3.882, "relaxation": {"converged": true, "steps": 7, "energy_change_ev": -0.182, "largest_force_left_ev_per_angstrom": 0.029}, "structure_from_the_learned_potential": {"cubic_cell_side_angstrom": 9.984, "positions_angstrom": {"Al": [[0.111, 3.449, 3.36], [1.989, 6.784, 9.981], [9.874, 2.05, 6.12], [1.894, 1.134, 8.126], [6.553, 9.191, 9.796], [7.162, 2.257, 6.357], [1.671, 4.325, 7.743], [2.953, 6.58, 6.737], [3.593, 4.448, 0.149]], "N": [[6.152, 2.368, 7.849], [5.406, 0.63, 0.078], [0.822, 9.686, 7.83], [8.561, 7.739, 3.74], [6.174, 9.596, 7.659], [1.334, 7.407, 6.169], [8.688, 8.387, 6.621], [0.005, 7.416, 8.857]], "O": [[1.949, 8.521, 0.309], [0.646, 5.922, 0.888], [1.236, 4.762, 3.49], [5.329, 0.583, 3.189], [5.959, 6.043, 2.249], [7.983, 0.466, 3.317], [4.878, 4.564, 9.003], [1.183, 2.551, 7.216], [3.192, 5.908, 1.05], [3.312, 7.016, 4.732], [0.316, 2.02, 4.411], [2.361, 5.944, 8.424], [1.867, 9.548, 4.389], [9.685, 9.42, 1.738], [6.031, 7.5, 9.804], [8.22, 9.641, 9.136], [6.4, 7.847, 5.516], [3.624, 1.124, 8.092], [4.41, 7.386, 7.252], [0.622, 2.594, 1.881], [6.675, 2.336, 4.703], [4.048, 3.207, 1.276], [8.238, 5.911, 5.651], [8.598, 3.368, 6.217], [1.02, 1.332, 9.73], [0.002, 5.055, 7.572], [5.45, 4.325, 6.357], [8.589, 4.383, 3.204], [8.426, 1.018, 6.67], [6.47, 2.541, 2.196], [2.964, 0.954, 2.385], [3.663, 2.427, 5.347], [9.479, 3.733, 9.774], [2.866, 4.731, 6.349], [7.386, 4.868, 7.996], [8.135, 6.208, 0.923], [1.385, 7.309, 3.217], [2.039, 3.655, 9.501], [4.462, 4.559, 4.026], [7.157, 8.572, 1.604], [4.401, 9.526, 5.708]], "Sc": [[3.648, 0.699, 4.443], [1.053, 0.666, 2.788], [6.508, 4.361, 3.178], [2.963, 5.752, 3.104], [9.736, 6.156, 2.783]], "Si": [[4.087, 3.955, 5.498], [6.692, 1.43, 3.366], [0.31, 8.167, 7.259], [5.899, 4.058, 7.931], [8.372, 8.997, 2.656], [5.293, 8.505, 6.54], [7.979, 7.52, 5.327], [0.746, 2.86, 0.27], [6.691, 6.955, 1.164], [1.913, 7.914, 4.647], [8.558, 4.882, 6.834], [5.213, 1.037, 8.396], [7.939, 9.635, 7.506]], "Ti": [[4.601, 1.533, 1.551], [0.4, 9.187, 9.684], [9.359, 5.691, 9.587]]}}, "structure_relaxed_by_dft": {"cubic_cell_side_angstrom": 9.984, "positions_angstrom": {"Al": [[0.093, 3.43, 3.347], [2.122, 6.778, 0.039], [9.879, 2.055, 6.124], [1.89, 1.134, 8.144], [6.535, 9.168, 9.788], [7.165, 2.25, 6.375], [1.671, 4.348, 7.752], [2.939, 6.605, 6.724], [3.622, 4.405, 0.169]], "N": [[6.133, 2.39, 7.847], [5.392, 0.613, 0.071], [0.829, 9.671, 7.827], [8.566, 7.739, 3.753], [6.152, 9.6, 7.641], [1.319, 7.413, 6.154], [8.662, 8.411, 6.611], [9.928, 7.428, 8.807]], "O": [[1.929, 8.491, 0.319], [0.721, 5.946, 0.872], [1.204, 4.763, 3.476], [5.315, 0.579, 3.201], [6.038, 5.997, 2.215], [7.958, 0.459, 3.346], [4.871, 4.584, 8.998], [1.19, 2.559, 7.215], [3.259, 5.867, 1.087], [3.302, 7.047, 4.739], [0.289, 2.015, 4.409], [2.356, 5.973, 8.428], [1.835, 9.551, 4.378], [9.68, 9.393, 1.761], [6.089, 7.455, 9.786], [8.21, 9.626, 9.142], [6.375, 7.831, 5.504], [3.621, 1.15, 8.101], [4.384, 7.412, 7.26], [0.649, 2.581, 1.883], [6.667, 2.325, 4.726], [4.063, 3.136, 1.249], [8.242, 5.92, 5.652], [8.595, 3.381, 6.198], [1.03, 1.329, 9.742], [9.968, 5.057, 7.594], [5.419, 4.366, 6.351], [8.576, 4.372, 3.195], [8.433, 1.029, 6.701], [6.453, 2.533, 2.221], [2.973, 0.917, 2.364], [3.669, 2.435, 5.334], [9.495, 3.769, 9.802], [2.847, 4.75, 6.338], [7.366, 4.88, 7.972], [8.241, 6.282, 0.969], [1.391, 7.291, 3.208], [2.053, 3.667, 9.497], [4.436, 4.573, 4.018], [7.139, 8.58, 1.623], [4.385, 9.537, 5.698]], "Sc": [[3.631, 0.699, 4.429], [1.093, 0.634, 2.737], [6.516, 4.347, 3.182], [2.938, 5.756, 3.145], [9.734, 6.161, 2.77]], "Si": [[4.067, 3.963, 5.492], [6.673, 1.425, 3.394], [0.287, 8.165, 7.235], [5.882, 4.082, 7.912], [8.362, 9.004, 2.673], [5.273, 8.508, 6.518], [7.957, 7.524, 5.326], [0.749, 2.857, 0.267], [6.76, 6.955, 1.162], [1.894, 7.92, 4.638], [8.553, 4.884, 6.84], [5.208, 1.043, 8.39], [7.911, 9.637, 7.518]], "Ti": [[4.625, 1.496, 1.553], [0.372, 9.139, 9.658], [9.431, 5.741, 9.607]]}}, "run_times": ["a learned potential's quench at 7 K/ps in LAMMPS, 4 melts to a run, 4 runs (398 to 401 atoms): 2,852 to 3,949 s each on 4 vCPUs (AMD EPYC, Intel Xeon).", "a learned potential's quench of 6 small cells in LAMMPS (81 atoms): 189 s on 4 vCPUs (AMD EPYC).", "r²SCAN relaxation, 6 runs (79 to 81 atoms): 16 to 123 s each on 16 vCPUs (AMD EPYC, Intel Xeon).", "r²SCAN single point, 6 runs (79 to 81 atoms): 9 to 19 s each on 16 vCPUs (Intel Xeon).", "HSE06 single point, 6 runs (79 to 81 atoms): 12 to 36 s each on 16 vCPUs (AMD EPYC, Intel Xeon)."]}